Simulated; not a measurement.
{"formula": "Al2GeO4", "space_group": "Ama2", "property": "effective masses", "method": {"name": "r²SCAN without spin–orbit coupling or phonons, as the bare bands' conductivity masses, averaged over each edge's carriers at 300 K", "program": "The DFT code and BoltzTraP2 26.3.1", "known_error": "We have no test on bands as narrow as its holes', whose masses depend strongly on the functional, and whose real carriers often hop as small polarons, while in our tests the electrons' masses of 12 semiconductors were 8% off HSE06's."}, "notes": ["A carrier's mass is the harmonic mean over directions.", "The distance to the next band is the least at one k-point, among the states within 0.1 eV of the edge.", "Coordinates of k are in the reciprocal axes of the conventional cell.", "The remaining notes are on the crystal's structure and ground state.", "The gap in r²SCAN is typically 20 to 30% too narrow, by our tests."], "structure": {"cell": {"a": 8.102, "b": 9.571, "c": 4.963}, "sites": [["Al", "8c", 0.0522, 0.1677, 0], ["Ge", "4b", 0.25, 0.0825, 0.4914], ["O", "4a", 0, 0, 0.0708], ["O", "4b", 0.25, 0.1882, 0.1622], ["O", "8c", 0.0763, 0.2042, 0.6511]], "relaxed_in": "r²SCAN", "starting_structure": "a guess, made by putting other elements into another crystal's structure, and relaxing or resizing it with learned potentials"}, "values": {"electron_mass_mₑ": 1.0, "electron_masses_by_direction_mₑ": {"along b": 0.98, "along a": 0.99, "along c": 1.2}, "electron_density_of_states_mass_mₑ": 1.1, "effective_density_of_conduction_states_at_300_K_per_cm3": 2.7e+19, "conduction_bottom_at": "Γ", "distance_to_the_next_conduction_band_eV": 0.67, "hole_mass_mₑ": 3.5, "hole_masses_by_direction_mₑ": {"along c": 2.1, "along b": 4.3, "along a": 6.6}, "hole_density_of_states_mass_mₑ": 5.5, "effective_density_of_valence_states_at_300_K_per_cm3": 3.3e+20, "valence_top_at": "zone-boundary point k = (0, 0.5, 0.5)", "distance_to_the_next_valence_band_eV": 0.16}, "ground_state": {"method": "r²SCAN", "program": "dft", "energy_above_hull_meV_per_atom": 139, "magnetic_order": "none"}, "run_times": {"this_property": ["r²SCAN single point with band energies (14 atoms, 48 k-points, bands at 65 k-points): 19 s on 4 vCPUs (AMD EPYC).", "r²SCAN single point with band energies, 4 runs (14 atoms, 48 k-points): from 11 s (bands at 145 k-points) to 16 s (bands at 277 k-points) on 16 vCPUs (AMD EPYC), summing to 51 s.", "BoltzTraP2, band interpolation and Boltzmann transport (14 atoms, 4 bands, 451 irreducible k-points): 5 s on 4 vCPUs (Intel Xeon).", "Together these used 15 vCPU-minutes."]}}